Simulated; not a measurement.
{"series": "On the fivefold site of the (01-12) face of a trifluoride of corner-sharing octahedra, a metal atom takes 2 NH₃", "what_changes": "the compound", "about": "These values are gathered from the members' own records, and the series may have further members that aren't given here. A pair of members is compared in the methods that have both. The methods disagree on it if two put it in opposite orders, each by more than any stated margin, and it's otherwise too close to tell if one is within that margin. Signs are counted likewise. A percentage is null where the mean size is within the margin. Agreement between methods doesn't show that they're right.", "quantities": [{"quantity": "the energy to take up the last ligand, in eV", "methods_and_checks": ["A model of a step in thermal atomic layer etching. Materials and reagents are varied systematically, so this pair needn't be a known or workable etch. Each value is the energy of its equation's right side less the left, so a large positive one is a very unfavourable step. What isn't in square brackets is a gas. Each gas is the one written molecule, though some would condense or form dimers, as those of Al and Ga do strongly. Plane-wave PAW DFT, with no zero-point terms. Learned potentials proposed the structures, r²SCAN+rVV10 converged them, and any other method is a single point on those. RPBE has no dispersion term, so can put a state that dispersion binds, as it does a large adsorbed molecule, far too high. This sort of step hasn't been checked against measurements on surfaces. With two or more ligands on the atom, one search alone can miss a far lower form. "], "members": [{"member": "AlF₃", "note": "[Al with 1 NH₃] + NH₃ → [Al with 2 NH₃]. In r²SCAN+rVV10 the last NH₃'s uptake costs energy. Only forms that hold it on this Al atom were counted, so that state may be a forced one, whose energy includes the cost of opening the site, or a lower form was missed. The bonds that tie the atom to the surface fall from 5 to 4. By a learned potential, the surface with 2 NH₃ on its Al atom is metastable by about 2.5 eV.", "r²SCAN+rVV10": 0.32, "HSE06-D3(BJ)": 0.43, "rev-vdW-DF2": 0.38, "RPBE": 0.98, "ωB97M-V": 0.36}, {"member": "GaF₃", "note": "[Ga with 1 NH₃] + NH₃ → [Ga with 2 NH₃]. By a learned potential, the surface with 2 NH₃ on its Ga atom is metastable by about 1.9 eV.", "r²SCAN+rVV10": -0.37, "HSE06-D3(BJ)": -0.23, "rev-vdW-DF2": -0.31, "RPBE": 0.33, "ωB97M-V": -0.29}], "agreement": {"margin": 0.03, "all methods but RPBE": {"on_each_member's_sign": {"agree": 2, "disagree": 0}, "on_each_pair's_order": {"agree": 1, "disagree": 0}}, "all methods": {"on_each_member's_sign": {"agree": 1, "disagree": 1}, "on_each_pair's_order": {"agree": 1, "disagree": 0}}, "HSE06-D3(BJ) against r²SCAN+rVV10": {"on_each_member's_sign": {"agree": 2, "disagree": 0}, "on_each_pair's_order": {"agree": 1, "disagree": 0}, "mean_difference": 0.125, "mean_absolute_difference_as_percent_of_the_mean_size": 36.2, "mean_absolute_difference_in_changes_between_members_as_percent_of_their_mean_size": 4.3}, "rev-vdW-DF2 against r²SCAN+rVV10": {"on_each_member's_sign": {"agree": 2, "disagree": 0}, "on_each_pair's_order": {"agree": 1, "disagree": 0}, "mean_difference": 0.06, "mean_absolute_difference_as_percent_of_the_mean_size": 17.4, "mean_absolute_difference_in_changes_between_members_as_percent_of_their_mean_size": 0.0}, "ωB97M-V against r²SCAN+rVV10": {"on_each_member's_sign": {"agree": 2, "disagree": 0}, "on_each_pair's_order": {"agree": 1, "disagree": 0}, "mean_difference": 0.06, "mean_absolute_difference_as_percent_of_the_mean_size": 17.4, "mean_absolute_difference_in_changes_between_members_as_percent_of_their_mean_size": 5.8}, "RPBE against r²SCAN+rVV10": {"on_each_member's_sign": {"agree": 1, "disagree": 1}, "on_each_pair's_order": {"agree": 1, "disagree": 0}, "mean_difference": 0.68, "mean_absolute_difference_as_percent_of_the_mean_size": 197.1, "mean_absolute_difference_in_changes_between_members_as_percent_of_their_mean_size": 5.8}}}, {"quantity": "the energy for the atom to leave with its ligands, in eV", "methods_and_checks": ["A model of a step in thermal atomic layer etching. Materials and reagents are varied systematically, so this pair needn't be a known or workable etch. Each value is the energy of its equation's right side less the left, so a large positive one is a very unfavourable step. What isn't in square brackets is a gas. Each gas is the one written molecule, though some would condense or form dimers, as those of Al and Ga do strongly. Plane-wave PAW DFT, with no zero-point terms. Learned potentials proposed the structures, r²SCAN+rVV10 converged them, and any other method is a single point on those. RPBE has no dispersion term, so can put a state that dispersion binds, as it does a large adsorbed molecule, far too high. This sort of step hasn't been checked against measurements on surfaces. With two or more ligands on the atom, one search alone can miss a far lower form. "], "members": [{"member": "AlF₃", "note": "[Al with 2 NH₃] → [vacancy] + AlF₃(NH₃)₂. In r²SCAN+rVV10 the last NH₃'s uptake costs energy. Only forms that hold it on this Al atom were counted, so that state may be a forced one, whose energy includes the cost of opening the site, or a lower form was missed. The bonds that tie the atom to the surface fall from 5 to 4. By a learned potential, the surface with 2 NH₃ on its Al atom is metastable by about 2.5 eV. In r²SCAN+rVV10 the vacancy can heal by 0.7 eV.", "r²SCAN+rVV10": 5.03, "HSE06-D3(BJ)": 4.49, "rev-vdW-DF2": 4.12, "RPBE": 1.84, "ωB97M-V": 4.81}, {"member": "GaF₃", "note": "[Ga with 2 NH₃] → [vacancy] + GaF₃(NH₃)₂. By a learned potential, the surface with 2 NH₃ on its Ga atom is metastable by about 1.9 eV. In r²SCAN+rVV10 the vacancy can heal by 1.1 eV.", "r²SCAN+rVV10": 4.92, "HSE06-D3(BJ)": 4.3, "rev-vdW-DF2": 3.92, "RPBE": 1.69, "ωB97M-V": 4.68}], "agreement": {"margin": 0.03, "all methods but RPBE": {"on_each_member's_sign": {"agree": 2, "disagree": 0}, "on_each_pair's_order": {"agree": 1, "disagree": 0}}, "all methods": {"on_each_member's_sign": {"agree": 2, "disagree": 0}, "on_each_pair's_order": {"agree": 1, "disagree": 0}}, "HSE06-D3(BJ) against r²SCAN+rVV10": {"on_each_member's_sign": {"agree": 2, "disagree": 0}, "on_each_pair's_order": {"agree": 1, "disagree": 0}, "mean_difference": -0.58, "mean_absolute_difference_as_percent_of_the_mean_size": 11.7, "mean_absolute_difference_in_changes_between_members_as_percent_of_their_mean_size": 72.7}, "rev-vdW-DF2 against r²SCAN+rVV10": {"on_each_member's_sign": {"agree": 2, "disagree": 0}, "on_each_pair's_order": {"agree": 1, "disagree": 0}, "mean_difference": -0.955, "mean_absolute_difference_as_percent_of_the_mean_size": 19.2, "mean_absolute_difference_in_changes_between_members_as_percent_of_their_mean_size": 81.8}, "ωB97M-V against r²SCAN+rVV10": {"on_each_member's_sign": {"agree": 2, "disagree": 0}, "on_each_pair's_order": {"agree": 1, "disagree": 0}, "mean_difference": -0.23, "mean_absolute_difference_as_percent_of_the_mean_size": 4.6, "mean_absolute_difference_in_changes_between_members_as_percent_of_their_mean_size": 18.2}, "RPBE against r²SCAN+rVV10": {"on_each_member's_sign": {"agree": 2, "disagree": 0}, "on_each_pair's_order": {"agree": 1, "disagree": 0}, "mean_difference": -3.21, "mean_absolute_difference_as_percent_of_the_mean_size": 64.5, "mean_absolute_difference_in_changes_between_members_as_percent_of_their_mean_size": 36.4}}}, {"quantity": "the energy of the whole removal from this site, in eV", "methods_and_checks": ["A model of a step in thermal atomic layer etching. Materials and reagents are varied systematically, so this pair needn't be a known or workable etch. Each value is the energy of its equation's right side less the left, so a large positive one is a very unfavourable step. What isn't in square brackets is a gas. Each gas is the one written molecule, though some would condense or form dimers, as those of Al and Ga do strongly. Plane-wave PAW DFT, with no zero-point terms. Learned potentials proposed the structures, r²SCAN+rVV10 converged them, and any other method is a single point on those. RPBE has no dispersion term, so can put a state that dispersion binds, as it does a large adsorbed molecule, far too high. This sort of step hasn't been checked against measurements on surfaces. With two or more ligands on the atom, one search alone can miss a far lower form. "], "members": [{"member": "AlF₃", "note": "[surface] + 2 NH₃ → [vacancy] + AlF₃(NH₃)₂. In r²SCAN+rVV10 the vacancy can heal by 0.7 eV.", "r²SCAN+rVV10": 2.85, "HSE06-D3(BJ)": 2.51, "rev-vdW-DF2": 2.21, "RPBE": 1.12, "ωB97M-V": 2.75}, {"member": "GaF₃", "note": "[surface] + 2 NH₃ → [vacancy] + GaF₃(NH₃)₂. In r²SCAN+rVV10 the vacancy can heal by 1.1 eV.", "r²SCAN+rVV10": 2.01, "HSE06-D3(BJ)": 1.66, "rev-vdW-DF2": 1.31, "RPBE": 0.36, "ωB97M-V": 1.94}], "agreement": {"margin": 0.03, "all methods but RPBE": {"on_each_member's_sign": {"agree": 2, "disagree": 0}, "on_each_pair's_order": {"agree": 1, "disagree": 0}}, "all methods": {"on_each_member's_sign": {"agree": 2, "disagree": 0}, "on_each_pair's_order": {"agree": 1, "disagree": 0}}, "HSE06-D3(BJ) against r²SCAN+rVV10": {"on_each_member's_sign": {"agree": 2, "disagree": 0}, "on_each_pair's_order": {"agree": 1, "disagree": 0}, "mean_difference": -0.345, "mean_absolute_difference_as_percent_of_the_mean_size": 14.2, "mean_absolute_difference_in_changes_between_members_as_percent_of_their_mean_size": 1.2}, "rev-vdW-DF2 against r²SCAN+rVV10": {"on_each_member's_sign": {"agree": 2, "disagree": 0}, "on_each_pair's_order": {"agree": 1, "disagree": 0}, "mean_difference": -0.67, "mean_absolute_difference_as_percent_of_the_mean_size": 27.6, "mean_absolute_difference_in_changes_between_members_as_percent_of_their_mean_size": 7.1}, "ωB97M-V against r²SCAN+rVV10": {"on_each_member's_sign": {"agree": 2, "disagree": 0}, "on_each_pair's_order": {"agree": 1, "disagree": 0}, "mean_difference": -0.085, "mean_absolute_difference_as_percent_of_the_mean_size": 3.5, "mean_absolute_difference_in_changes_between_members_as_percent_of_their_mean_size": 3.6}, "RPBE against r²SCAN+rVV10": {"on_each_member's_sign": {"agree": 2, "disagree": 0}, "on_each_pair's_order": {"agree": 1, "disagree": 0}, "mean_difference": -1.69, "mean_absolute_difference_as_percent_of_the_mean_size": 69.5, "mean_absolute_difference_in_changes_between_members_as_percent_of_their_mean_size": 9.5}}}, {"quantity": "the energy of the whole removal from the bulk crystal, in eV", "methods_and_checks": ["A model of a step in thermal atomic layer etching. Materials and reagents are varied systematically, so this pair needn't be a known or workable etch. Each value is the energy of its equation's right side less the left, so a large positive one is a very unfavourable step. What isn't in square brackets is a gas. Each gas is the one written molecule, though some would condense or form dimers, as those of Al and Ga do strongly. Plane-wave PAW DFT, with no zero-point terms. Learned potentials proposed the structures, r²SCAN+rVV10 converged them, and any other method is a single point on those. RPBE has no dispersion term, so can put a state that dispersion binds, as it does a large adsorbed molecule, far too high. This sort of step hasn't been checked against measurements on surfaces. With two or more ligands on the atom, one search alone can miss a far lower form. "], "members": [{"member": "AlF₃", "note": "[Al's share of the crystal] + 2 NH₃ → AlF₃(NH₃)₂.", "r²SCAN+rVV10": 0.59, "HSE06-D3(BJ)": 0.42, "rev-vdW-DF2": 0.28, "RPBE": -0.3, "ωB97M-V": 0.54}, {"member": "GaF₃", "note": "[Ga's share of the crystal] + 2 NH₃ → GaF₃(NH₃)₂.", "r²SCAN+rVV10": 0.18, "HSE06-D3(BJ)": -0.04, "rev-vdW-DF2": -0.2, "RPBE": -0.79, "ωB97M-V": 0.14}], "agreement": {"margin": 0.03, "all methods but RPBE": {"on_each_member's_sign": {"agree": 1, "disagree": 1}, "on_each_pair's_order": {"agree": 1, "disagree": 0}}, "all methods": {"on_each_member's_sign": {"agree": 0, "disagree": 2}, "on_each_pair's_order": {"agree": 1, "disagree": 0}}, "HSE06-D3(BJ) against r²SCAN+rVV10": {"on_each_member's_sign": {"agree": 1, "disagree": 1}, "on_each_pair's_order": {"agree": 1, "disagree": 0}, "mean_difference": -0.195, "mean_absolute_difference_as_percent_of_the_mean_size": 50.6, "mean_absolute_difference_in_changes_between_members_as_percent_of_their_mean_size": 12.2}, "rev-vdW-DF2 against r²SCAN+rVV10": {"on_each_member's_sign": {"agree": 1, "disagree": 1}, "on_each_pair's_order": {"agree": 1, "disagree": 0}, "mean_difference": -0.345, "mean_absolute_difference_as_percent_of_the_mean_size": 89.6, "mean_absolute_difference_in_changes_between_members_as_percent_of_their_mean_size": 17.1}, "ωB97M-V against r²SCAN+rVV10": {"on_each_member's_sign": {"agree": 2, "disagree": 0}, "on_each_pair's_order": {"agree": 1, "disagree": 0}, "mean_difference": -0.045, "mean_absolute_difference_as_percent_of_the_mean_size": 11.7, "mean_absolute_difference_in_changes_between_members_as_percent_of_their_mean_size": 2.4}, "RPBE against r²SCAN+rVV10": {"on_each_member's_sign": {"agree": 0, "disagree": 2}, "on_each_pair's_order": {"agree": 1, "disagree": 0}, "mean_difference": -0.93, "mean_absolute_difference_as_percent_of_the_mean_size": 241.6, "mean_absolute_difference_in_changes_between_members_as_percent_of_their_mean_size": 19.5}}}]}